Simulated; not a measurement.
{"material": "R-3m KNdS₂(0001) on R-3 BiI₃(0001)", "family": "junctions of semiconductors and insulators", "design": {"substrate": "BiI3", "film": "KNdS2", "fit": 1}, "method": "One abrupt interface between two stoichiometric slabs in vacuum, at 0 K, with the film strained to the substrate. Indices are on the axes of each space group's standard setting. Each crystal was relaxed beforehand in r²SCAN+rVV10 in VASP. The learned potential PET-MAD ranked its faces and endings, and with D3 chose the arrangement, and but for magnetic metals and some other magnets set the film's thinning and inner displacements and each slab's far face, which DFT holds as they are. r²SCAN+rVV10 in our DFT code (PAW, 480 eV, dipole correction) relaxed up to 6 Å on each side of the interface, and the same atoms of each slab alone, for up to three pairs of endings. The values are those of the pair with the highest work of separation less the cost of its two cuts, which is the potential's less what the bare slabs gain in DFT. Band edges are those of the unstrained bulk crystals in HSE06, plus any spin–orbit shift, lined up by the atoms' potentials in each slab's middle, and followed to the interface along any field there. The spin–orbit shifts of BiI₃ are HSE06's own, on that build. They're how far the whole zone's edges move, against the mean potential, when the coupling is turned on. The spin–orbit shifts of KNdS₂ are from r²SCAN in VASP.", "check_against_measurements": {"summary": "The valence offsets were compared with published measurements on 103 pairs, whatever face was measured, and the conduction offsets on 40, many of them derived from measured gaps. They were 0.91 and 0.93 eV off (root mean square). Half of the valence offsets were within 0.38 eV, but 19 missed by over 1 eV, and the worst by 3.9 eV. Sorted afterwards, those with a face that is said to be made neutral by a partly filled plane, or with a warning of a field, did no better than predicting no change, and those with a gap of over 6 eV were about 1.2 eV off. The work and the dipole are unchecked. About a fifth of the library was added after this comparison: most of its magnets, ordered alloys and semimetals, every crystal of over 24 atoms, and those with Pr, Nd or a noble gas.", "properties": {"valence offset": {"bar": "missed, with a mean error in a change of 0.92 eV, against a bar of 0.35 and 1.76 for predicting no change", "least_change_taken_as_resolved": "0.95 eV"}, "conduction offset": {"bar": "missed, with a mean error in a change of 0.70 eV, against a bar of 0.35 and 1.42 for predicting no change", "least_change_taken_as_resolved": "0.95 eV"}}}, "known_limit": "Our DFT code often warns that a k-mesh, which is shifted off Γ, lacks the crystal's symmetry. For 107 bulk crystals with that warning, the HSE06 gaps were within 0.1 eV of VASP's. Its effect on the slabs is untested.", "warnings": ["The 4f electrons of Nd are held in the core, as for a trivalent atom, by pslibrary's PAW files with an added f projector that was set by agreement with VASP.", "In real KNdS₂, 4f levels can lie inside this gap, which may then be narrower, and neither code has them.", "Nothing tests how far the two crystals would react in time, or whether this interface could be grown. Other faces, endings or oxygen contents can give very different values."], "caution": "Some of these results are doubtful; see the notes after them.", "substrate": {"formula": "BiI3", "space_group": "R-3", "lattice_lengths_A": [7.559, 7.559, 20.903], "face": "(0001)", "cells_in_the_ending": 1, "outer_planes_before_relaxing": "I₃, Bi₂ at 1.8 Å", "on_the_relaxed_bare_face": "each element's outermost atom lies at a depth of 0.0 Å for I and 1.8 Å for Bi", "hse06_gap_eV": 1.8, "r2scan_rvv10_gap_without_spin_orbit_coupling_eV": 2.73, "spin_orbit_coupling_included": true, "bare_ionisation_energy_eV": 6.65, "bare_electron_affinity_eV": 4.85}, "film": {"formula": "KNdS2", "space_group": "R-3m", "lattice_lengths_A": [4.172, 4.172, 21.868], "face": "(0001)", "cells_in_the_ending": 2, "outer_planes_before_relaxing": "K, S₂ at 2.1 Å", "on_the_relaxed_bare_face": "each element's outermost atom lies at a depth of 0.0 Å for K, 1.7 Å for S and 3.1 Å for Nd", "note": "The lattice lengths are the unstrained crystal's, and the bare levels the strained film's.", "hse06_gap_eV": 3.07, "r2scan_rvv10_gap_without_spin_orbit_coupling_eV": 2.53, "spin_orbit_coupling_included": true, "bare_ionisation_energy_eV": 3.25, "bare_electron_affinity_eV": 0.18}, "fit": "6 cells of KNdS₂(0001) on 2 of BiI₃(0001), with [1-100] along [1-210], in 99.0 Å² and 120 atoms; the film is strained by +4.6% and +4.6% in the plane and −4.5% along its normal", "values": {"valence_offset_eV": null, "conduction_offset_eV": null, "work_of_separation_J_per_m2": 0.2, "shortest_distance_across_A": 3.6, "interface_dipole_eV": null, "alignment": null}, "standard_errors": {}, "definitions": {"valence_offset_eV": "The film's valence edge less the substrate's.", "conduction_offset_eV": "The film's conduction edge less the substrate's.", "work_of_separation_J_per_m2": "The energy to part the interface into two relaxed slabs, with the film still strained.", "shortest_distance_across_A": "The shortest distance between an atom of the substrate and one of the film.", "interface_dipole_eV": "How far joining raises the film's levels against the substrate's, from where a common vacuum level puts them."}, "search": ["the learned potential PET-MAD, with D3's dispersion, relaxed 32 placings, and has a work of separation of 0.45 J/m² for this one", "BiI₃ ends, before relaxing and in one cell of its face, in I₃, Bi₂ at 1.8 Å", "KNdS₂(0001) is made neutral by a partly filled outer plane, and ends, before relaxing and in 2 cells of its face, in K, S₂ at 2.1 Å", "the potential has no spin, and was given La in place of Nd"], "other_endings": [], "bonding": "shortest distance across 3.60 Å (K–I, the film's atom first); contacts within 1.17 times their covalent radii and 0.7 Å of both atoms' shortest: K–I 9.1 per nm² at 3.60–3.68 Å", "structure": {"cell_A": [[7.559, 0.0, 0.0], [0.0, 13.092, 0.0], [0.0, 0.0, 53.76]], "symbols": "I I I Bi Bi I I I I I I Bi Bi I I I I I I Bi Bi I I I I I I Bi Bi I I I I I I Bi Bi I I I I I I Bi Bi I I I K S S Nd Nd S S K K S S Nd Nd S S K K S S Nd Nd S S K K S S Nd Nd S S K K S S Nd Nd S S K K S S Nd Nd S S K K S S Nd Nd S S K K S S Nd Nd S S K K S S Nd Nd S S K", "substrate_atoms": 48, "positions_from_the_learned_potential_A": [[1.26, 6.53, 6.67], [1.25, 2.19, 6.67], [5.05, 4.37, 6.67], [0.0, 13.09, 8.47], [0.0, 4.37, 8.47], [2.52, 4.38, 10.27], [6.32, 2.17, 10.27], [6.28, 6.53, 10.27], [5.03, 4.34, 13.55], [5.02, 0.02, 13.55], [1.28, 2.19, 13.55], [7.56, 4.36, 15.34], [3.78, 2.18, 15.37], [6.31, 2.2, 17.16], [6.31, 6.53, 17.16], [2.5, 4.36, 17.16], [1.25, 2.14, 20.41], [5.05, 4.37, 20.37], [5.06, 13.08, 20.42], [3.81, 2.2, 22.12], [7.53, 0.01, 22.21], [2.55, 0.03, 24.01], [2.44, 4.35, 23.96], [6.3, 2.24, 24.01], [5.04, 13.08, 6.67], [5.03, 8.74, 6.67], [1.27, 10.91, 6.67], [3.78, 6.54, 8.47], [3.78, 10.91, 8.47], [6.3, 10.93, 10.27], [2.54, 8.72, 10.27], [2.5, 13.08, 10.27], [1.25, 10.89, 13.55], [1.24, 6.56, 13.55], [5.06, 8.73, 13.55], [3.78, 10.91, 15.34], [7.56, 8.73, 15.37], [2.53, 8.75, 17.16], [2.54, 13.07, 17.16], [6.28, 10.9, 17.16], [5.05, 8.73, 20.42], [1.23, 10.91, 20.46], [1.27, 6.57, 20.4], [7.53, 8.72, 22.21], [3.8, 6.54, 22.12], [6.31, 6.5, 24.01], [6.42, 10.9, 24.12], [2.53, 8.7, 24.02], [3.86, 6.54, 47.09], [6.31, 6.54, 45.3], [2.61, 4.36, 45.39], [1.27, 6.54, 43.91], [5.1, 4.36, 43.8], [3.78, 6.54, 42.35], [0.08, 4.36, 42.36], [2.56, 4.36, 40.33], [6.34, 6.54, 40.33], [5.08, 4.36, 38.28], [1.3, 6.54, 38.28], [0.04, 4.36, 36.84], [3.82, 6.54, 36.84], [2.56, 4.36, 35.4], [6.34, 6.54, 35.4], [1.3, 6.54, 33.36], [5.08, 4.36, 33.36], [3.85, 6.54, 31.42], [0.01, 4.36, 31.39], [6.36, 6.54, 29.81], [2.54, 4.36, 29.93], [1.34, 6.54, 28.48], [5.03, 4.36, 28.4], [3.77, 6.54, 26.55], [3.86, 10.9, 47.09], [6.31, 10.91, 45.3], [2.61, 8.72, 45.39], [1.27, 10.9, 43.91], [5.1, 8.72, 43.8], [3.78, 10.91, 42.35], [0.08, 8.72, 42.36], [2.56, 8.72, 40.33], [6.34, 10.91, 40.33], [5.08, 8.72, 38.28], [1.3, 10.91, 38.28], [0.04, 8.72, 36.84], [3.82, 10.91, 36.84], [2.56, 8.72, 35.4], [6.34, 10.91, 35.4], [1.3, 10.91, 33.36], [5.08, 8.72, 33.36], [3.85, 10.91, 31.41], [0.01, 8.72, 31.39], [6.36, 10.9, 29.8], [2.54, 8.72, 29.92], [1.35, 10.91, 28.48], [5.02, 8.73, 28.39], [3.77, 10.91, 26.52], [3.86, 2.17, 47.09], [6.31, 2.18, 45.3], [2.61, 13.09, 45.39], [1.27, 2.17, 43.91], [5.1, 13.09, 43.8], [3.78, 2.18, 42.35], [0.08, 13.09, 42.36], [2.56, 13.09, 40.33], [6.34, 2.18, 40.33], [5.08, 13.09, 38.28], [1.3, 2.18, 38.28], [0.04, 13.09, 36.84], [3.82, 2.18, 36.84], [2.56, 13.09, 35.4], [6.34, 2.18, 35.4], [1.3, 2.18, 33.36], [5.08, 13.09, 33.36], [3.85, 2.18, 31.41], [0.01, 13.08, 31.39], [6.36, 2.17, 29.81], [2.54, 13.08, 29.92], [1.34, 2.18, 28.48], [5.02, 13.09, 28.39], [3.77, 2.19, 26.55]], "relaxed_positions_A": [[1.26, 6.53, 6.67], [1.25, 2.19, 6.67], [5.05, 4.37, 6.67], [0.0, 13.09, 8.47], [0.0, 4.37, 8.47], [2.52, 4.38, 10.27], [6.32, 2.17, 10.27], [6.28, 6.53, 10.27], [5.03, 4.34, 13.55], [5.02, 0.02, 13.55], [1.28, 2.19, 13.55], [7.56, 4.36, 15.34], [3.78, 2.18, 15.37], [6.31, 2.2, 17.16], [6.31, 6.53, 17.16], [2.5, 4.36, 17.16], [1.26, 2.14, 20.47], [5.06, 4.37, 20.42], [5.06, 13.06, 20.48], [3.82, 2.19, 22.21], [7.54, -0.0, 22.3], [2.54, 0.04, 24.06], [2.45, 4.36, 24.0], [6.29, 2.21, 24.08], [5.04, 13.08, 6.67], [5.03, 8.74, 6.67], [1.27, 10.91, 6.67], [3.78, 6.54, 8.47], [3.78, 10.91, 8.47], [6.3, 10.93, 10.27], [2.54, 8.72, 10.27], [2.5, 13.08, 10.27], [1.25, 10.89, 13.55], [1.24, 6.56, 13.55], [5.06, 8.73, 13.55], [3.78, 10.91, 15.34], [7.56, 8.73, 15.37], [2.53, 8.75, 17.16], [2.54, 13.07, 17.16], [6.28, 10.9, 17.16], [5.05, 8.75, 20.48], [1.24, 10.91, 20.51], [1.28, 6.58, 20.47], [7.54, 8.73, 22.3], [3.82, 6.53, 22.22], [6.3, 6.52, 24.09], [6.51, 10.9, 24.24], [2.53, 8.69, 24.06], [3.85, 6.54, 47.08], [6.3, 6.54, 45.3], [2.6, 4.36, 45.38], [1.26, 6.54, 43.9], [5.09, 4.36, 43.79], [3.77, 6.54, 42.35], [0.07, 4.36, 42.36], [2.55, 4.36, 40.32], [6.33, 6.54, 40.32], [5.07, 4.36, 38.28], [1.29, 6.54, 38.28], [0.03, 4.36, 36.84], [3.81, 6.54, 36.84], [2.55, 4.36, 35.4], [6.33, 6.54, 35.4], [1.29, 6.54, 33.36], [5.07, 4.36, 33.36], [3.84, 6.54, 31.32], [-0.0, 4.36, 31.31], [6.36, 6.54, 29.8], [2.52, 4.36, 29.91], [1.32, 6.54, 28.46], [5.03, 4.36, 28.39], [3.76, 6.53, 26.67], [3.85, 10.9, 47.08], [6.3, 10.91, 45.3], [2.6, 8.72, 45.38], [1.26, 10.9, 43.9], [5.09, 8.72, 43.79], [3.77, 10.91, 42.35], [0.07, 8.72, 42.36], [2.55, 8.72, 40.32], [6.33, 10.91, 40.32], [5.07, 8.72, 38.28], [1.29, 10.9, 38.28], [0.03, 8.72, 36.84], [3.81, 10.91, 36.84], [2.55, 8.72, 35.4], [6.33, 10.91, 35.4], [1.29, 10.91, 33.36], [5.07, 8.72, 33.36], [3.84, 10.91, 31.32], [-0.0, 8.73, 31.3], [6.36, 10.91, 29.8], [2.52, 8.73, 29.9], [1.33, 10.91, 28.45], [5.03, 8.73, 28.38], [3.76, 10.91, 26.65], [3.85, 2.17, 47.08], [6.3, 2.18, 45.3], [2.6, 13.09, 45.38], [1.26, 2.17, 43.9], [5.09, 13.09, 43.79], [3.77, 2.18, 42.35], [0.07, 13.09, 42.36], [2.55, 13.09, 40.32], [6.33, 2.18, 40.32], [5.07, 13.09, 38.28], [1.29, 2.18, 38.28], [0.03, 13.09, 36.84], [3.81, 2.18, 36.84], [2.55, 13.09, 35.4], [6.33, 2.18, 35.4], [1.29, 2.18, 33.36], [5.07, 13.09, 33.36], [3.84, 2.18, 31.32], [-0.0, 13.09, 31.3], [6.36, 2.18, 29.8], [2.52, 13.09, 29.9], [1.32, 2.18, 28.46], [5.03, 13.09, 28.38], [3.76, 2.19, 26.67]], "largest_force_eV_per_A": 0.022}, "notes_on_the_results": {"warnings": ["In the slab of KNdS₂, the elements' potentials have shifted from the bulk's by amounts that differ by 0.33 eV, and their mean places its edges.", "KNdS₂'s bare levels, and so the dipole, are those of its partly filled plane, and may be far from a real surface's. So may the line-up, where the crystals hardly bond.", "The comparison with measurements had no search of the whole zone, and took every spin–orbit shift from r²SCAN, so it doesn't test how the edges of BiI₃ are found here."], "why_null": "Values of valence_offset_eV, conduction_offset_eV, interface_dipole_eV and alignment that aren't known to be sound are left out."}, "run_times": ["structure search with the learned potential PET-MAD and D3 (120 atoms): 223 s on 16 vCPUs (AMD EPYC).", "r²SCAN+rVV10 potentials and edges of a bulk crystal in our DFT code, 2 runs (4 to 8 atoms): 7 to 8 s each on 16 vCPUs (AMD EPYC, Intel Xeon).", "HSE06 band edges of a bulk crystal in our DFT code (8 atoms): 22 s on 16 vCPUs (AMD EPYC).", "HSE06 band edges of a bulk crystal in our DFT code (4 atoms): 13 s on 16 vCPUs (AMD EPYC).", "r²SCAN+rVV10 relaxation of a slab in our DFT code, 3 runs (48 to 120 atoms): 47 to 314 s each on 16 vCPUs (AMD EPYC, Intel Xeon).", "r²SCAN+rVV10 single point of a slab in our DFT code, 3 runs (48 to 120 atoms): 62 to 476 s each on 16 vCPUs (Intel Xeon).", "HSE06 band edges of BiI₃, at listed points and over the zone, in our DFT code (8 atoms): 42 s on 16 vCPUs (AMD EPYC).", "HSE06 band edges of BiI₃ over the zone, without and with spin–orbit coupling, each started from r²SCAN, in our DFT code (8 atoms): 558 s on 16 vCPUs (Intel Xeon).", "HSE06 band edges of KNdS₂, at listed points and over the zone, in our DFT code (4 atoms): 12 s on 16 vCPUs (AMD EPYC)."]}